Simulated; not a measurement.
{"reaction": "Ga(C2H5)3 + Cl → Ga(C2H4)(C2H5)2 + HCl", "what": "Abstraction in the gas: Cl takes H from C.", "about": "One reaction of two uncharged molecules in the gas. The first is a precursor for atomic layer or chemical vapour deposition, a fragment of one or the product of its earlier exchanges, and the other a co-reactant, etchant, by-product or radical that it may meet. Such reactions run where doses overlap, and are only analogues of those on a surface. The reaction was listed by rule, so the same pair may react faster in another way, and its molecules may never have been made. Each is taken as a monomer, though some, such as BH3 and many of Al's, dimerise. Formulas show which atoms are joined, and no multiple bonds.", "method": {"program": "PySCF 2.15.1, in Gaussian basis sets with density fitting. Elements beyond Kr have scalar-relativistic core potentials, and lighter ones no relativity.", "search": "The learned potential OrbMol-v2 searched each molecule's shapes, conformers and spins. It sought the path from random guesses with the bonds half made, and by drawing the free molecules together, and followed each saddle down on both sides. Isomers of one complex are taken to interconvert freely.", "structures": "The lowest few forms of each molecule and the lowest path's saddles were relaxed in ωB97X-D3(BJ), in def2-TZVP with def2-SVP on C and H. So were that path's intermediates, and the reactants' complex and the deepest one where the potential binds them by over 34 kJ/mol, in one whole spin. That functional also gave the harmonic vibrations (by finite differences), the dipoles, the Mayer bond orders and the Hirshfeld charges, whose free atoms are spherical, spin-restricted Hartree–Fock ones.", "energies": "Single points on those structures in def2-TZVPD, with no counterpoise correction. ωB97M-V is the main method, and each molecule has the spin that is lowest in it. Open shells are unrestricted, and so is a singlet saddle, pair's complex or molecule with a partly filled d shell, where ωB97X-D3(BJ) finds that lower. Those states were tested for stability only in that functional, from which the others start. The d⁰ molecules of Cr, Ru and Os were tested too, unless a doubt says otherwise, but are taken as open shells only where all four functionals prefer that by 8 kJ/mol or more, since exact exchange favours it. Other singlet molecules are restricted and untested. r²SCAN has no exact exchange, and usually puts barriers too low. Spin–orbit coupling is left out, but for the levels of free O, OH and halogen atoms, which are from separate first-order PBE0 runs in our DFT code.", "thermal_terms": "Ideal gases at 1 bar, of rigid rotors with unscaled harmonic vibrations, each in one conformer. The entropy of modes under about 100 cm⁻¹ is damped by Grimme's formula. All the methods share these terms.", "rates": "Transition-state theory from the free reactants over each saddle, with Eckart's tunnelling. That is in series with their meeting, as hard spheres 5 Å across, and with the products' parting, by detailed balance with such a meeting (or for a single product, with its falling apart at kT/h). They're forward rates, in the limit of high pressure, with any complex in a steady state. An error of 10 kJ/mol changes one eightfold at 300 °C. The shared entropies' error can be tenfold too, and isn't in the spread."}, "known_errors": ["Against measurements on small molecules, ωB97M-V missed three of our five marks. Its reaction enthalpies are off by 7 kJ/mol on average (8%) in 27 cases with no transition metal, which passed, and by 20 (24%) in 14 with one, which missed. Its 16 rates of abstraction are off threefold on average, which passed. Its 12 other rates are off twentyfold, and their changes between like cases by 106%, which missed. The worst are its only two of transition metals: Ti(NMe2)4 with NH3 is ten million times too slow, for no known reason, and Fe(CO)4 with H2, which changes spin, 20,000 times too fast. Its 20 activation energies are off by 7 kJ/mol (42%), which missed. In that order CCSD(T), which lacks that Ti case, is off by 6%, 16%, elevenfold, eightfold and 21%. Four more cases have no calculated rate. Nearly all the rates are of silanes and germanes, and none is of Mo, W, Ru, Rh or Ir, nor of an exchange between centres, a silylation, an addition to an oxo or a transfer of O.", "In 47 random cases with a rate, most of them small, a separate search from other random starts gave one over ten times higher in 1 (2%), by 300,000 times, and over ten times lower in 2.", "DFT refines only the potential's lowest saddle for a stage, unless that fails. "], "molecules": {"Ga(C2H5)3": {"spin": "singlet", "reacting_bonds": ["C–H 1.10 Å, order 0.97"], "charges_e": ["Ga +0.50", "C -0.13"], "dipole_D": 0.0, "symmetry_number": 3}, "Cl": {"spin": "doublet", "dipole_D": 0.0, "symmetry_number": 1}, "Ga(C2H4)(C2H5)2": {"spin": "doublet", "charges_e": ["Ga +0.42"], "dipole_D": 0.23, "symmetry_number": 1}, "HCl": {"spin": "singlet", "reacting_bonds": ["Cl–H 1.28 Å, order 0.99"], "charges_e": ["Cl -0.13"], "dipole_D": 1.26, "symmetry_number": 1}}, "reaction_enthalpy_at_298_K_kJ_mol": {"ωB97M-V": -59.1, "PW6B95-D3(BJ)": -66.7, "PBE0-D3(BJ)": -63.6, "r²SCAN-D4": -74.1, "range": "15.0 kJ/mol, 23% of their mean size", "signs": "agree"}, "of_which_zero_point_kJ_mol": -13.7, "reaction_entropy_at_298_K_J_mol_K": 19.4, "ωB97M-V_reaction_free_energy_at_1_bar_kJ_mol": {"100 °C": -66.9, "200 °C": -69.7, "300 °C": -72.8, "400 °C": -75.9}, "paths": [{"whole_spin": "doublet", "tries": 88, "path": "The lowest found. A lower one may exist.", "stages": [{"no_barrier": "On the potential the free reactants can fall together into the products' complex with no barrier. ωB97X-D3(BJ) single points at 19 places on that approach, from +6 to -48 kJ/mol over those molecules in their lowest spins, show none over 4 kJ/mol, though one between two of them wouldn't show, and that functional and basis tend to bind more than ωB97M-V does."}], "lowest_complexes_found": [{"what": "the reactants' complex", "enthalpy_over_the_free_reactants_at_298_K_kJ_mol": {"ωB97M-V": -206.6, "PW6B95-D3(BJ)": -214.4, "PBE0-D3(BJ)": -215.3, "r²SCAN-D4": -233.8, "range": "27.2 kJ/mol, 13% of their mean size", "signs": "agree"}, "entropy_at_298_K_J_mol_K": -109.8, "parting": ["C–H 1.10 Å, order 0.97"], "forming": ["Cl–H 3.19 Å, order 0.00"], "other_bonds_between_the_two": ["Ga–Cl 2.20 Å, order 0.98"], "charge_on_the_first_reactants_atoms_e": 0.29, "spin_on_them": 0.97}]}], "rates": {"no_saddle": "The methods enter only by the reaction's free energy, so their agreement says nothing of the rate's error.", "°C": [100, 200, 300, 400], "log10_rate_constant_cm3_per_molecule_and_s": {"hard spheres": [-9.4, -9.3, -9.3, -9.3]}, "ωB97M-V_log10_chance_per_collision": [0.0, 0.0, 0.0, 0.0], "ωB97M-V_limited_at_300_°C_by": "the reactants' meeting, so this is only a ceiling, and the need to line up can make the real rate far lower"}, "doubts": ["Some of these results are doubtful; see the notes after them."], "notes_on_the_results": {"doubts": ["At 100 °C and 1 bar a complex's free energy in ωB97M-V is 99 kJ/mol under both the free reactants' and the products'. So once collisions have cooled it the pair can be held there, and the products may come far more slowly than this rate, which counts only free reactants."]}, "run_times": ["search over shapes, conformers and spins, with the learned potential OrbMol-v2, 3 runs (2 to 22 atoms): 10 to 103 s each on 4 vCPUs (AMD EPYC, Intel Xeon).", "ωB97X-D3(BJ) relaxations and vibrations, and single points in four functionals, in PySCF, 2 runs (21 to 22 atoms): 920 to 1,628 s each on 8 vCPUs (AMD EPYC).", "ωB97X-D3(BJ) relaxations and vibrations, and single points in four functionals, in PySCF, 2 runs (1 to 2 atoms): 4 to 8 s each on 4 vCPUs (AMD EPYC).", "search for a reaction's path, with the learned potential OrbMol-v2 (23 atoms): 710 s on 16 vCPUs (AMD EPYC).", "ωB97X-D3(BJ) single points along a path, in PySCF (23 atoms): 1,290 s on 8 vCPUs (AMD EPYC).", "ωB97X-D3(BJ) relaxation of a complex, its vibrations, and single points in four functionals, in PySCF (23 atoms): 2,733 s on 8 vCPUs (AMD EPYC)."]}